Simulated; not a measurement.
{"material": "P6₃/mmc TlInS₂(10-10) on Pnma Ba₃GeO(010)", "family": "junctions of semiconductors and insulators", "design": {"substrate": "Ba3GeO", "film": "TlInS2", "fit": 1}, "method": "One abrupt interface between two stoichiometric slabs in vacuum, at 0 K, with the film strained to the substrate. Indices are on the axes of each space group's standard setting. Each crystal was relaxed beforehand in r²SCAN+rVV10 in VASP. The learned potential PET-MAD ranked its faces and endings, and with D3 chose the arrangement, and but for magnetic metals and some other magnets set the film's thinning and inner displacements and each slab's far face, which DFT holds as they are. r²SCAN+rVV10 in our DFT code (PAW, 480 eV, dipole correction) relaxed up to 6 Å on each side of the interface, and the same atoms of each slab alone, for up to three pairs of endings. The values are those of the pair with the highest work of separation less the cost of its two cuts, which is the potential's less what the bare slabs gain in DFT. Band edges are those of the unstrained bulk crystals in HSE06, plus any spin–orbit shift from r²SCAN in VASP, lined up by the atoms' potentials in each slab's middle, and followed to the interface along any field there.", "check_against_measurements": {"summary": "The valence offsets were compared with published measurements on 103 pairs, whatever face was measured, and the conduction offsets on 40, many of them derived from measured gaps. They were 0.91 and 0.93 eV off (root mean square). Half of the valence offsets were within 0.38 eV, but 19 missed by over 1 eV, and the worst by 3.9 eV. Sorted afterwards, those with a face that is said to be made neutral by a partly filled plane, or with a warning of a field, did no better than predicting no change, and those with a gap of over 6 eV were about 1.2 eV off. The work and the dipole are unchecked. About a fifth of the library was added after this comparison: most of its magnets, ordered alloys and semimetals, every crystal of over 24 atoms, and those with Pr, Nd or a noble gas.", "properties": {"valence offset": {"bar": "missed, with a mean error in a change of 0.92 eV, against a bar of 0.35 and 1.76 for predicting no change", "least_change_taken_as_resolved": "0.95 eV"}, "conduction offset": {"bar": "missed, with a mean error in a change of 0.70 eV, against a bar of 0.35 and 1.42 for predicting no change", "least_change_taken_as_resolved": "0.95 eV"}}}, "warnings": ["Spin–orbit coupling may close or invert TlInS₂'s gap, which these edges don't allow for, so they may be out by a few tenths of an eV.", "Nothing tests how far the two crystals would react in time, or whether this interface could be grown. Other faces, endings or oxygen contents can give very different values."], "caution": "Some of these results are doubtful; see the notes after them.", "substrate": {"formula": "Ba3GeO", "space_group": "Pnma", "lattice_lengths_A": [7.586, 10.701, 7.507], "face": "(010)", "cells_in_the_ending": 1, "outer_planes_before_relaxing": "O, Ba₂ at 0.4 Å, Ba₂Ge₂ at 2.7 Å (the cut goes through a plane of O₂, and leaves it partly filled, with O)", "on_the_relaxed_bare_face": "each element's outermost atom lies at a depth of 0.0 Å for O, 0.1 Å for Ba and 2.3 Å for Ge", "hse06_gap_eV": 0.58, "r2scan_rvv10_gap_without_spin_orbit_coupling_eV": 0.47, "spin_orbit_coupling_included": true, "bare_ionisation_energy_eV": 1.95, "bare_electron_affinity_eV": 1.37}, "film": {"formula": "TlInS2", "space_group": "P6_3/mmc", "lattice_lengths_A": [3.842, 3.842, 14.867], "face": "(10-10)", "cells_in_the_ending": 1, "outer_planes_before_relaxing": "Tl, S₂ at 1.1 Å, In₂ at 2.2 Å", "on_the_relaxed_bare_face": "each element's outermost atom lies at a depth of 0.0 Å for Tl, 1.2 Å for S and 2.5 Å for In", "note": "The lattice lengths are the unstrained crystal's, and the bare levels the strained film's.", "hse06_gap_eV": 0.78, "r2scan_rvv10_gap_without_spin_orbit_coupling_eV": 0.55, "spin_orbit_coupling_included": true, "bare_ionisation_energy_eV": 4.68, "bare_electron_affinity_eV": 3.9}, "fit": "2 cells of TlInS₂(10-10) on 2 of Ba₃GeO(010), with [1-210] along [100], in 113.9 Å² and 212 atoms; the film is strained by +1.0% and −1.3% in the plane and +0.4% along its normal", "values": {"valence_offset_eV": -0.98, "conduction_offset_eV": -0.78, "work_of_separation_J_per_m2": 1.12, "shortest_distance_across_A": 2.14, "interface_dipole_eV": 1.75, "alignment": "a broken gap (type III), with the lower conduction edge in TlInS₂ and the higher valence edge in Ba₃GeO"}, "standard_errors": {"valence_offset_eV": 0.2, "conduction_offset_eV": 0.2, "interface_dipole_eV": 0.2}, "definitions": {"valence_offset_eV": "The film's valence edge less the substrate's.", "conduction_offset_eV": "The film's conduction edge less the substrate's.", "work_of_separation_J_per_m2": "The energy to part the interface into two relaxed slabs, with the film still strained.", "shortest_distance_across_A": "The shortest distance between an atom of the substrate and one of the film.", "interface_dipole_eV": "How far joining raises the film's levels against the substrate's, from where a common vacuum level puts them.", "standard_errors": "Rough allowances for tied endings, a field in a slab, charge in r²SCAN's bands or a semimetal's gap on the k-mesh. They aren't statistical, and leave out the method's own error."}, "search": ["the learned potential PET-MAD, with D3's dispersion, relaxed 48 placings of 2 pairs of endings, and has a work of separation of 1.08 J/m² for this one", "Ba₃GeO ends, before relaxing and in one cell of its face, in O, Ba₂ at 0.4 Å, Ba₂Ge₂ at 2.7 Å (the cut goes through a plane of O₂, and leaves it partly filled, with O)", "TlInS₂ ends, before relaxing and in one cell of its face, in Tl, S₂ at 1.1 Å, In₂ at 2.2 Å"], "other_endings": ["in the same DFT with TlInS₂ ending in S, In at 1.1 Å, TlS at 2.2 Å (the cut goes through a plane of TlS₂, and leaves it partly filled, with S), which ranks 0.26 J/m² behind: valence offset −0.93 eV, conduction offset −0.73 eV, dipole +2.80 eV and work of separation 0.93 J/m², with a bare ionisation energy of 5.68 eV for TlInS₂ and In–O nearest across (its joined cell's furthest atom, of Ba, moved 1.93 Å; less sure, for charge in r²SCAN's own bands and a rearranged joined cell)"], "bonding": "shortest distance across 2.14 Å (In–O, the film's atom first); contacts within 1.17 times their covalent radii and 0.7 Å of both atoms' shortest: In–O 0.9 per nm² at 2.14 Å, Tl–Ge 1.8 per nm² at 2.74–2.75 Å, S–Ba 13.2 per nm² at 2.95–3.60 Å, Tl–Ba 2.6 per nm² at 3.30–3.71 Å, In–Ba 0.9 per nm² at 3.66 Å", "structure": {"cell_A": [[0.0, 7.586, 0.0], [-15.015, 0.0, 0.0], [0.0, 0.0, 64.8]], "symbols": "O Ba Ba Ba Ba Ge Ge Ba Ba O O Ba Ba Ba Ba Ge Ge Ba Ba O O Ba Ba Ba Ba Ge Ge Ba Ba O O Ba Ba Ba Ba Ge Ge Ba Ba O O Ba Ba Ba Ba Ge Ge Ba Ba O O Ba Ba Ba Ba Ge Ge Ba Ba O O Ba Ba Ba Ba Ge Ge Ba Ba O O Ba Ba Ba Ba Ge Ge Ba Ba O O Ba Ba Ba Ba Ge Ge Ba Ba O O Ba Ba Ba Ba Ge Ge Ba Ba O Tl S S In In Tl S S Tl S S In In Tl S S Tl S S In In Tl S S Tl S S In In Tl S S Tl S S In In Tl S S Tl S S In In Tl S S Tl S S In In S S Tl Tl S S In In Tl S S Tl S S In In Tl S S Tl S S In In Tl S S Tl S S In In Tl S S Tl S S In In Tl S S Tl S S In In Tl S S Tl S S In In S S Tl", "substrate_atoms": 100, "positions_from_the_learned_potential_A": [[-3.36, 3.68, 6.87], [-1.81, 5.38, 7.04], [-2.31, 1.67, 6.93], [-6.84, 0.15, 9.19], [-4.6, 3.92, 9.01], [-0.3, 3.42, 9.17], [-3.65, 7.31, 9.27], [-2.17, 1.65, 11.42], [-1.66, 5.4, 11.4], [-7.45, 7.57, 11.75], [-3.82, 3.78, 11.85], [-5.36, 5.96, 12.24], [-5.9, 2.16, 12.24], [-0.54, 7.48, 14.51], [-3.21, 3.69, 14.51], [-7.44, 4.03, 14.51], [-3.82, 0.24, 14.51], [-5.9, 2.16, 16.79], [-5.36, 5.96, 16.79], [-3.75, 3.79, 17.19], [-7.51, 0.0, 17.19], [-1.61, 5.42, 17.59], [-2.14, 1.63, 17.59], [-6.97, 0.11, 19.86], [-4.3, 3.9, 19.86], [-0.07, 3.56, 19.86], [-3.68, 7.35, 19.86], [-2.14, 1.63, 22.14], [-1.61, 5.42, 22.14], [-7.51, 0.0, 22.54], [-3.75, 3.79, 22.54], [-5.36, 5.96, 22.94], [-5.9, 2.16, 22.94], [-0.54, 7.48, 25.21], [-3.21, 3.69, 25.21], [-7.44, 4.03, 25.21], [-3.82, 0.24, 25.21], [-5.9, 2.16, 27.49], [-5.36, 5.96, 27.49], [-3.77, 3.8, 27.69], [-7.52, 0.05, 27.84], [-1.78, 5.38, 28.26], [-2.16, 1.73, 28.34], [-6.69, 0.4, 30.42], [-4.63, 4.13, 31.38], [-0.08, 3.64, 30.32], [-3.66, 7.34, 30.23], [-3.43, 0.94, 33.43], [-1.43, 4.61, 33.63], [-3.33, 3.27, 33.18], [-10.87, 3.68, 6.87], [-9.32, 5.38, 7.04], [-9.82, 1.67, 6.93], [-14.35, 0.15, 9.19], [-12.1, 3.92, 9.01], [-7.81, 3.42, 9.17], [-11.15, 7.31, 9.27], [-9.68, 1.65, 11.42], [-9.17, 5.4, 11.4], [-14.96, 7.57, 11.75], [-11.33, 3.78, 11.85], [-12.87, 5.96, 12.24], [-13.4, 2.16, 12.24], [-8.05, 7.48, 14.51], [-10.72, 3.69, 14.51], [-14.94, 4.03, 14.51], [-11.33, 0.24, 14.51], [-13.4, 2.16, 16.79], [-12.87, 5.96, 16.79], [-11.26, 3.79, 17.19], [0.0, 0.0, 17.19], [-9.12, 5.42, 17.59], [-9.65, 1.63, 17.59], [-14.47, 0.11, 19.86], [-11.8, 3.9, 19.86], [-7.58, 3.56, 19.86], [-11.19, 7.35, 19.86], [-9.65, 1.63, 22.14], [-9.12, 5.42, 22.14], [0.0, 0.0, 22.54], [-11.26, 3.79, 22.54], [-12.87, 5.96, 22.94], [-13.4, 2.16, 22.94], [-8.05, 7.48, 25.21], [-10.72, 3.69, 25.21], [-14.94, 4.03, 25.21], [-11.33, 0.24, 25.21], [-13.4, 2.16, 27.49], [-12.87, 5.96, 27.49], [-11.25, 3.84, 27.8], [-0.01, 7.55, 27.84], [-9.17, 5.51, 28.14], [-9.69, 1.72, 28.32], [-14.8, 7.13, 30.57], [-11.61, 4.01, 31.03], [-7.66, 3.62, 30.15], [-11.31, 7.53, 30.54], [-8.82, 2.33, 33.28], [-8.73, 5.96, 32.36], [-10.16, 4.26, 33.06], [-2.32, 3.21, 57.93], [-0.09, 1.3, 56.67], [-4.52, 1.3, 56.67], [-5.71, 3.2, 55.37], [-13.93, 3.2, 55.37], [-2.31, 1.3, 54.41], [-12.31, 1.3, 54.54], [-7.33, 1.31, 54.54], [-9.82, 3.19, 53.61], [-0.1, 3.2, 53.14], [-4.52, 3.2, 53.14], [-6.09, 1.31, 52.16], [-13.55, 1.29, 52.16], [-2.31, 3.2, 51.07], [-12.13, 3.18, 51.07], [-7.51, 3.22, 51.07], [-9.82, 1.31, 49.95], [-0.01, 1.32, 49.95], [-4.62, 1.28, 49.95], [-6.07, 3.2, 48.84], [-13.57, 3.2, 48.84], [-2.31, 1.31, 47.73], [-12.13, 1.28, 47.73], [-7.51, 1.32, 47.73], [-9.82, 7.0, 46.61], [-0.01, 7.01, 46.61], [-4.62, 6.97, 46.61], [-6.07, 1.3, 45.5], [-13.57, 1.3, 45.5], [-2.31, 3.2, 44.39], [-12.13, 3.18, 44.38], [-7.51, 3.22, 44.39], [-9.82, 1.31, 43.26], [-0.01, 1.32, 43.27], [-4.62, 1.28, 43.27], [-6.07, 3.2, 42.16], [-13.57, 3.2, 42.16], [-2.31, 1.31, 41.05], [-12.13, 1.28, 41.04], [-7.51, 1.32, 41.04], [-9.82, 7.0, 39.92], [-0.01, 7.01, 39.93], [-4.62, 6.97, 39.93], [-6.1, 1.26, 38.87], [-13.54, 1.29, 38.87], [-2.27, 3.14, 37.79], [-12.02, 3.24, 37.69], [-7.47, 3.13, 37.66], [-10.15, 1.03, 36.43], [-0.02, 1.37, 36.62], [-4.54, 1.16, 36.47], [-6.12, 6.66, 35.59], [-13.83, 7.01, 35.28], [-0.61, 7.55, 33.46], [-6.49, 0.36, 33.53], [-11.78, 0.25, 33.2], [-2.32, 7.0, 57.93], [-0.09, 5.09, 56.67], [-4.52, 5.1, 56.67], [-5.71, 7.0, 55.37], [-13.93, 6.99, 55.37], [-2.31, 5.1, 54.41], [-12.31, 5.09, 54.54], [-7.33, 5.1, 54.54], [-9.82, 6.99, 53.61], [-0.1, 6.99, 53.14], [-4.52, 6.99, 53.14], [-6.09, 5.11, 52.16], [-13.55, 5.09, 52.16], [-2.31, 7.0, 51.07], [-12.13, 6.97, 51.07], [-7.51, 7.01, 51.07], [-9.82, 5.1, 49.95], [-0.01, 5.12, 49.95], [-4.62, 5.08, 49.95], [-6.07, 6.99, 48.84], [-13.57, 6.99, 48.84], [-2.31, 5.1, 47.73], [-12.13, 5.08, 47.73], [-7.51, 5.12, 47.73], [-9.82, 3.2, 46.61], [-0.01, 3.22, 46.61], [-4.62, 3.18, 46.61], [-6.07, 5.1, 45.5], [-13.57, 5.1, 45.5], [-2.31, 7.0, 44.39], [-12.13, 6.97, 44.38], [-7.51, 7.01, 44.39], [-9.82, 5.1, 43.26], [-0.01, 5.12, 43.27], [-4.62, 5.08, 43.27], [-6.07, 6.99, 42.16], [-13.57, 6.99, 42.16], [-2.31, 5.1, 41.05], [-12.13, 5.08, 41.04], [-7.51, 5.12, 41.04], [-9.82, 3.2, 39.92], [-0.01, 3.22, 39.93], [-4.62, 3.18, 39.93], [-6.08, 5.07, 38.91], [-13.56, 5.15, 38.92], [-2.27, 7.13, 37.83], [-12.18, 7.0, 37.61], [-7.55, 6.91, 37.62], [-10.56, 5.09, 35.41], [-0.22, 5.21, 36.7], [-4.35, 5.17, 36.66], [-5.7, 3.2, 35.87], [-13.74, 3.31, 35.91], [-13.18, 4.65, 33.96], [-6.68, 4.47, 34.07], [-13.99, 2.21, 32.4]], "relaxed_positions_A": [[-3.36, 3.68, 6.87], [-1.81, 5.38, 7.04], [-2.31, 1.67, 6.93], [-6.84, 0.15, 9.19], [-4.6, 3.92, 9.01], [-0.3, 3.42, 9.17], [-3.65, 7.31, 9.27], [-2.17, 1.65, 11.42], [-1.66, 5.4, 11.4], [-7.45, 7.57, 11.75], [-3.82, 3.78, 11.85], [-5.36, 5.96, 12.24], [-5.9, 2.16, 12.24], [-0.54, 7.48, 14.51], [-3.21, 3.69, 14.51], [-7.44, 4.03, 14.51], [-3.82, 0.24, 14.51], [-5.9, 2.16, 16.79], [-5.36, 5.96, 16.79], [-3.75, 3.79, 17.19], [-7.51, 0.0, 17.19], [-1.61, 5.42, 17.59], [-2.14, 1.63, 17.59], [-6.97, 0.11, 19.86], [-4.3, 3.9, 19.86], [-0.07, 3.56, 19.86], [-3.68, 7.35, 19.86], [-2.14, 1.63, 22.14], [-1.61, 5.42, 22.14], [-7.51, 0.0, 22.54], [-3.75, 3.79, 22.54], [-5.36, 5.96, 22.94], [-5.9, 2.16, 22.94], [-0.54, 7.48, 25.21], [-3.21, 3.69, 25.21], [-7.44, 4.03, 25.21], [-3.82, 0.24, 25.21], [-5.9, 2.16, 27.49], [-5.36, 5.96, 27.49], [-3.77, 3.8, 27.67], [-7.53, 0.07, 27.86], [-1.79, 5.38, 28.22], [-2.18, 1.71, 28.33], [-6.72, 0.43, 30.44], [-4.65, 4.14, 31.45], [-0.16, 3.58, 30.36], [-3.69, 7.27, 30.22], [-3.41, 0.71, 33.39], [-1.49, 4.4, 33.96], [-3.7, 3.19, 33.63], [-10.87, 3.68, 6.87], [-9.32, 5.38, 7.04], [-9.82, 1.67, 6.93], [-14.35, 0.15, 9.19], [-12.1, 3.92, 9.01], [-7.81, 3.42, 9.17], [-11.15, 7.31, 9.27], [-9.68, 1.65, 11.42], [-9.17, 5.4, 11.4], [-14.96, 7.57, 11.75], [-11.33, 3.78, 11.85], [-12.87, 5.96, 12.24], [-13.4, 2.16, 12.24], [-8.05, 7.48, 14.51], [-10.72, 3.69, 14.51], [-14.94, 4.03, 14.51], [-11.33, 0.24, 14.51], [-13.4, 2.16, 16.79], [-12.87, 5.96, 16.79], [-11.26, 3.79, 17.19], [0.0, 0.0, 17.19], [-9.12, 5.42, 17.59], [-9.65, 1.63, 17.59], [-14.47, 0.11, 19.86], [-11.8, 3.9, 19.86], [-7.58, 3.56, 19.86], [-11.19, 7.35, 19.86], [-9.65, 1.63, 22.14], [-9.12, 5.42, 22.14], [0.0, 0.0, 22.54], [-11.26, 3.79, 22.54], [-12.87, 5.96, 22.94], [-13.4, 2.16, 22.94], [-8.05, 7.48, 25.21], [-10.72, 3.69, 25.21], [-14.94, 4.03, 25.21], [-11.33, 0.24, 25.21], [-13.4, 2.16, 27.49], [-12.87, 5.96, 27.49], [-11.27, 3.86, 27.83], [-0.03, 7.53, 27.85], [-9.16, 5.57, 28.15], [-9.66, 1.78, 28.32], [-14.88, 7.14, 30.59], [-11.61, 4.05, 30.96], [-7.64, 3.66, 30.18], [-11.33, 7.62, 30.52], [-8.86, 2.41, 33.32], [-8.74, 6.05, 32.37], [-10.19, 4.34, 32.98], [-2.24, 3.2, 57.92], [-0.01, 1.3, 56.67], [-4.44, 1.3, 56.66], [-5.62, 3.2, 55.36], [-13.85, 3.2, 55.36], [-2.23, 1.3, 54.4], [-12.22, 1.3, 54.53], [-7.25, 1.31, 54.53], [-9.74, 3.19, 53.61], [-0.02, 3.19, 53.13], [-4.44, 3.2, 53.13], [-6.01, 1.31, 52.15], [-13.47, 1.29, 52.15], [-2.23, 3.2, 51.06], [-12.05, 3.18, 51.06], [-7.43, 3.22, 51.06], [-9.73, 1.3, 49.94], [0.08, 1.32, 49.94], [-4.54, 1.28, 49.94], [-5.98, 3.2, 48.83], [-13.49, 3.2, 48.83], [-2.23, 1.31, 47.72], [-12.05, 1.28, 47.72], [-7.43, 1.32, 47.72], [-9.73, 6.99, 46.6], [0.08, 7.01, 46.6], [-4.54, 6.97, 46.6], [-5.98, 1.3, 45.49], [-13.49, 1.3, 45.49], [-2.23, 3.2, 44.38], [-12.05, 3.18, 44.38], [-7.43, 3.22, 44.38], [-9.73, 1.3, 43.26], [0.08, 1.32, 43.26], [-4.54, 1.28, 43.26], [-5.98, 3.2, 42.15], [-13.49, 3.2, 42.15], [-2.23, 1.31, 41.04], [-12.05, 1.28, 41.04], [-7.43, 1.32, 41.04], [-9.73, 6.99, 39.92], [0.08, 7.01, 39.92], [-4.54, 6.97, 39.92], [-6.04, 1.32, 38.77], [-13.48, 1.28, 38.85], [-2.26, 3.18, 37.85], [-11.96, 3.23, 37.75], [-7.3, 3.2, 37.6], [-9.92, 1.07, 36.61], [-0.0, 1.41, 36.56], [-4.46, 1.21, 36.48], [-6.06, 6.7, 35.58], [-13.81, 7.02, 35.29], [-0.66, 7.24, 33.51], [-6.5, 0.5, 33.59], [-11.81, 0.18, 33.22], [-2.24, 7.0, 57.92], [-0.01, 5.09, 56.67], [-4.44, 5.09, 56.66], [-5.62, 6.99, 55.36], [-13.85, 6.99, 55.36], [-2.23, 5.1, 54.4], [-12.22, 5.09, 54.53], [-7.25, 5.1, 54.53], [-9.74, 6.99, 53.61], [-0.02, 6.99, 53.13], [-4.44, 6.99, 53.13], [-6.01, 5.11, 52.15], [-13.47, 5.08, 52.15], [-2.23, 6.99, 51.06], [-12.05, 6.97, 51.06], [-7.43, 7.01, 51.06], [-9.73, 5.1, 49.94], [0.08, 5.11, 49.94], [-4.54, 5.07, 49.94], [-5.98, 6.99, 48.83], [-13.49, 6.99, 48.83], [-2.23, 5.1, 47.72], [-12.05, 5.08, 47.72], [-7.43, 5.12, 47.72], [-9.73, 3.2, 46.6], [0.08, 3.22, 46.6], [-4.54, 3.18, 46.6], [-5.98, 5.09, 45.49], [-13.49, 5.09, 45.49], [-2.23, 6.99, 44.38], [-12.05, 6.97, 44.38], [-7.43, 7.01, 44.38], [-9.73, 5.1, 43.26], [0.08, 5.11, 43.26], [-4.54, 5.07, 43.26], [-5.98, 6.99, 42.15], [-13.49, 6.99, 42.15], [-2.23, 5.1, 41.04], [-12.05, 5.08, 41.04], [-7.43, 5.12, 41.04], [-9.73, 3.2, 39.92], [0.08, 3.22, 39.92], [-4.54, 3.18, 39.92], [-6.06, 5.02, 38.88], [-13.48, 5.16, 38.9], [-2.26, 7.19, 37.82], [-12.09, 7.01, 37.63], [-7.43, 6.92, 37.63], [-10.51, 5.16, 35.35], [-0.12, 5.22, 36.76], [-4.05, 5.32, 36.33], [-5.07, 3.26, 35.27], [-13.63, 3.32, 35.95], [-13.16, 4.52, 33.94], [-6.8, 4.59, 34.17], [-14.01, 2.17, 32.4]], "largest_force_eV_per_A": 0.047}, "notes_on_the_results": {"warnings": ["Ba₃GeO's bare levels, and so the dipole, are those of its partly filled plane, and may be far from a real surface's. So may the line-up, where the crystals hardly bond.", "In r²SCAN's narrower gaps the two crystals' bands overlap, so charge that passes between them may make the offsets too small.", "The joined cell has rearranged, moving an atom of Ba in Ba₃GeO by 1.7 Å and an atom of Tl in TlInS₂ by 4.5 Å, and another search could end elsewhere.", "The crystals have begun to react or mix, and the values include that. These atoms have lost at least half of their shortest bonds to their own crystal, and are bonded to the other: 1 Ba of Ba₃GeO (from O to S), 2 S of TlInS₂ (from In to Ba) and 2 Tl of TlInS₂ (from S to Ge)."]}, "run_times": ["structure search with the learned potential PET-MAD and D3 (212 atoms): 417 s on 16 vCPUs (AMD EPYC).", "r²SCAN+rVV10 potentials and edges of a bulk crystal in our DFT code, 2 runs (8 to 20 atoms): 5 to 20 s each on 16 vCPUs (AMD EPYC, Intel Xeon).", "HSE06 band edges of a bulk crystal in our DFT code (20 atoms): 7 s on 60 vCPUs (AMD EPYC).", "HSE06 band edges of a bulk crystal in our DFT code (8 atoms): 12 s on 16 vCPUs (AMD EPYC).", "r²SCAN+rVV10 relaxation of a slab in our DFT code, 5 runs (100 to 212 atoms): 105 to 1,918 s each on 16 vCPUs (AMD EPYC).", "r²SCAN+rVV10 single point of a slab in our DFT code, 2 runs (212 atoms): 328 to 411 s each on 60 vCPUs (AMD EPYC, Intel Xeon).", "r²SCAN+rVV10 single point of a slab in our DFT code (100 atoms): 506 s on 16 vCPUs (AMD EPYC).", "r²SCAN+rVV10 single point of a slab in our DFT code, 2 runs (112 atoms): 125 to 132 s each on 16 vCPUs (AMD EPYC)."]}